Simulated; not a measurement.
{"step": "CH2CCH2* → CH2CCH* + H*", "face": "Ir(211)", "method": "r²SCAN+rVV10 single points in two plane-wave PAW programs, our DFT code and VASP 6.6.1 (at 600 eV, mostly on its GW or hard potentials, with real-space projectors and from a rough start in RPBE), on a saddle and the minima on its two sides, as rev-vdW-DF2 made them from a learned potential's path. They share the slab of 72 atoms, the k-mesh and the smearing. Both values are without spin, so that they can be compared. rev-vdW-DF2 found no moment at the saddle, though r²SCAN may have a lower, magnetic state. The minima needn't be the lowest states of the reactants and products, and a star marks what is adsorbed. This tests the programs, and says nothing of the functional's own error.", "bonded": {"before": "C to 2 Ir (×2); H to 1 Ir; C to 1 Ir", "top": "C to 2 Ir (×2); H to 1 Ir; C to 1 Ir", "after": "C to 2 Ir (×2); H to 2 Ir; C to 1 Ir"}, "top_above_the_minimum_before_it_eV": {"our DFT code": -0.001, "VASP": -0.001, "difference": "0.000 eV, of values near zero"}, "top_above_the_minimum_after_it_eV": {"our DFT code": 1.025, "VASP": 1.026, "difference": "0.001 eV, 0.1% of their mean size"}, "run_times": ["r²SCAN+rVV10 single point on a slab in our DFT code, with a search for lower electronic states, 3 runs (79 atoms): 173 to 509 s each on 16 vCPUs (AMD EPYC, Intel Xeon)."]}